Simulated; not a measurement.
{"series": "The size of Mn on a site of Ga in crystals with a gap, at the charge -1", "what_changes": "the host", "about": "These values are gathered from the members' own records, and the series may have further members that aren't given here. A pair of members is compared in the methods that have both. The methods disagree on it if two put it in opposite orders, each by more than any stated margin, and it's otherwise too close to tell if one is within that margin. Signs are counted likewise. A percentage is null where the mean size is within the margin. Agreement between methods doesn't show that they're right.", "quantities": [{"quantity": "the relaxation volume with the Fermi level tied to the valence band's edge, in Å³", "methods_and_checks": ["Plane-wave PAW DFT, from supercells' stresses, with each method on its own lattice. Against measurements, and as a share of their mean size, HSE06 missed the volumes of 12 dopants in Si, Ge, GaAs and diamond by 20% on average, the pressure shifts of 16 levels in Si, Ge, GaAs and InP by 19%, and the traceless dipoles of 6 defects in Si and diamond by 26%, with every clear sign right. Most of those levels' shifts are largely the band's own. No other host was checked, and so no oxide or nitride."], "members": [{"member": "In0.5Ga0.5As ordered in (001) planes", "HSE06": 4.8, "DD-r²SCAN": 4.3, "r²SCAN": 3.1}, {"member": "crystalline InGaZnO4 with Ga and Zn ordered", "HSE06": 5.1, "DD-r²SCAN": 5.2, "r²SCAN": 4.3}, {"member": "wurtzite GaN", "HSE06": 4.5, "DD-r²SCAN": 4.6, "r²SCAN": 3.9}, {"member": "zinc-blende GaAs", "HSE06": 4.8, "DD-r²SCAN": 4.4, "r²SCAN": 3.4}, {"member": "zinc-blende GaP", "HSE06": 4.1, "DD-r²SCAN": 3.9, "r²SCAN": 2.7}, {"member": "zinc-blende GaSb", "HSE06": 5.2, "DD-r²SCAN": 4.2, "r²SCAN": 3.1}, {"member": "β-Ga2O3", "HSE06": 7.2, "DD-r²SCAN": 7.1, "r²SCAN": 7.0}], "agreement": {"margin": 0.7, "all methods": {"on_each_member's_sign": {"agree": 7, "disagree": 0}, "on_each_pair's_order": {"agree": 7, "disagree": 0, "too_close_to_tell": 14}}, "DD-r²SCAN against HSE06": {"on_each_member's_sign": {"agree": 7, "disagree": 0}, "on_each_pair's_order": {"agree": 7, "disagree": 0, "too_close_to_tell": 14}, "mean_difference": -0.286, "mean_absolute_difference_as_percent_of_the_mean_size": 6.7, "mean_absolute_difference_in_changes_between_members_as_percent_of_their_mean_size": 43.6}, "r²SCAN against HSE06": {"on_each_member's_sign": {"agree": 7, "disagree": 0}, "on_each_pair's_order": {"agree": 7, "disagree": 0, "too_close_to_tell": 14}, "mean_difference": -1.17, "mean_absolute_difference_as_percent_of_the_mean_size": 23.0, "mean_absolute_difference_in_changes_between_members_as_percent_of_their_mean_size": 77.3}}}]}